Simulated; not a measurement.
{"material": "amorphous Si₅₈Al₂₄Y₁₈ oxynitride with 6% N", "family": "silicate, aluminate and oxynitride glasses", "design": {"Al": 24, "Mg": 0, "Sr": 0, "La": 0, "Y": 18, "Sc": 0, "Ta": 0, "Ti": 0, "nitrogen": 6}, "nominal_atomic_percent": {"Si": 21.18, "Al": 8.77, "Y": 6.57, "O": 59.67, "N": 3.81}, "method": "One small cell of this glass, which a learned potential quenched from the melt. r²SCAN in the DFT code relaxed the atoms without spin, in a cell whose volume the potential had set, and HSE06 was run on the result. A gap lies between a cell's highest filled and lowest empty levels at Γ, so tail and defect states count. The formation energy is from the elements' crystals and O₂ and N₂ molecules, with no correction. The quench is many orders of magnitude faster than any real melt's, and the glass has no hydrogen or pores, so a deposited film may be denser or lighter. This composition may crystallise, unmix or lose nitrogen when it is really melted.", "check_against_measurements": "None of these values has been checked against measurements.", "atoms_in_the_cell": {"Al": 6, "N": 3, "O": 46, "Si": 17, "Y": 5}, "shows_crystalline_order": false, "formation_energy_ev_per_atom": -2.973, "r2scan_gap_ev": 4.384, "hse06_gap_ev": 5.355, "relaxation": {"converged": true, "steps": 12, "energy_change_ev": -0.091, "largest_force_left_ev_per_angstrom": 0.013}, "structure_from_the_learned_potential": {"cubic_cell_side_angstrom": 10.16, "positions_angstrom": {"Al": [[2.89, 7.988, 4.352], [1.543, 0.264, 5.528], [5.184, 6.337, 5.579], [6.005, 4.116, 3.257], [5.087, 7.074, 2.418], [0.85, 1.818, 0.585]], "N": [[1.602, 2.799, 9.24], [1.554, 4.626, 3.114], [9.889, 0.456, 0.077]], "O": [[7.422, 9.653, 9.422], [6.453, 5.749, 2.519], [1.589, 0.195, 8.413], [1.951, 4.632, 5.766], [4.381, 7.019, 4.159], [3.587, 6.218, 1.796], [9.903, 4.646, 8.547], [1.562, 8.41, 0.014], [8.885, 7.422, 6.048], [9.107, 5.21, 2.36], [4.985, 4.652, 6.3], [4.336, 1.279, 2.446], [10.062, 2.951, 1.508], [6.381, 2.796, 7.464], [8.268, 7.713, 2.145], [2.78, 9.089, 5.885], [7.205, 7.357, 8.36], [6.864, 6.213, 5.043], [5.873, 8.604, 2.593], [7.884, 9.242, 4.24], [4.791, 1.999, 9.959], [5.177, 10.053, 6.45], [6.618, 3.394, 4.717], [6.057, 3.145, 1.841], [7.793, 4.75, 6.745], [9.638, 5.264, 4.936], [9.692, 8.502, 8.581], [7.753, 0.16, 1.787], [7.987, 9.572, 6.903], [1.36, 1.77, 6.455], [5.425, 7.231, 0.353], [1.989, 0.995, 1.562], [4.225, 4.3, 3.6], [2.538, 5.351, 8.813], [0.04, 9.66, 5.341], [4.035, 9.133, 8.535], [4.521, 7.347, 6.804], [7.782, 5.909, 0.268], [3.529, 3.646, 1.235], [1.015, 5.096, 0.62], [7.638, 1.941, 9.807], [2.968, 9.111, 3.024], [5.925, 5.094, 9.006], [2.395, 1.166, 4.22], [3.546, 2.121, 7.501], [1.527, 6.961, 4.501]], "Si": [[4.709, 2.425, 1.356], [0.614, 9.439, 9.416], [1.105, 5.426, 4.657], [7.403, 9.018, 2.705], [7.938, 6.175, 1.882], [1.974, 1.721, 7.975], [3.145, 4.765, 2.415], [1.166, 4.496, 9.246], [8.237, 0.586, 0.287], [0.313, 4.432, 1.93], [6.49, 6.508, 9.559], [2.901, 0.527, 2.765], [8.349, 5.935, 5.666], [8.771, 8.993, 5.555], [4.144, 8.929, 6.913], [8.132, 8.696, 8.274], [6.452, 3.861, 6.238]], "Y": [[3.154, 3.041, 5.343], [3.261, 7.347, 9.745], [5.72, 0.804, 8.328], [7.953, 3.896, 8.95], [4.151, 3.829, 8.77]]}}, "structure_relaxed_by_dft": {"cubic_cell_side_angstrom": 10.16, "positions_angstrom": {"Al": [[2.889, 7.974, 4.353], [1.543, 0.271, 5.539], [5.222, 6.355, 5.528], [6.014, 4.106, 3.251], [5.085, 7.076, 2.377], [0.853, 1.808, 0.617]], "N": [[1.6, 2.803, 9.275], [1.551, 4.643, 3.093], [9.884, 0.461, 0.082]], "O": [[7.42, 9.686, 9.408], [6.447, 5.74, 2.499], [1.594, 0.204, 8.416], [1.961, 4.613, 5.744], [4.365, 6.987, 4.115], [3.597, 6.183, 1.754], [9.895, 4.618, 8.492], [1.554, 8.415, 0.01], [8.925, 7.418, 6.042], [9.083, 5.185, 2.351], [5.018, 4.671, 6.246], [4.345, 1.266, 2.521], [10.076, 2.936, 1.543], [6.416, 2.801, 7.446], [8.256, 7.712, 2.131], [2.791, 9.092, 5.867], [7.184, 7.377, 8.379], [6.908, 6.256, 4.986], [5.868, 8.604, 2.628], [7.898, 9.23, 4.235], [4.777, 1.93, 10.017], [5.154, 10.108, 6.457], [6.659, 3.394, 4.703], [6.066, 3.112, 1.855], [7.789, 4.788, 6.732], [9.643, 5.252, 4.923], [9.685, 8.514, 8.592], [7.727, 0.157, 1.781], [7.95, 9.546, 6.896], [1.424, 1.78, 6.467], [5.425, 7.268, 0.366], [2.037, 0.987, 1.537], [4.223, 4.265, 3.59], [2.51, 5.343, 8.81], [0.032, 9.676, 5.391], [4.018, 9.102, 8.514], [4.575, 7.386, 6.74], [7.772, 5.905, 0.251], [3.534, 3.615, 1.239], [0.956, 5.109, 0.589], [7.655, 1.978, 9.84], [2.949, 9.094, 3.025], [5.873, 5.126, 9.002], [2.375, 1.167, 4.217], [3.564, 2.157, 7.573], [1.517, 6.961, 4.528]], "Si": [[4.719, 2.375, 1.404], [0.61, 9.451, 9.417], [1.108, 5.42, 4.645], [7.397, 9.016, 2.706], [7.932, 6.169, 1.864], [1.981, 1.733, 8.004], [3.151, 4.75, 2.413], [1.136, 4.495, 9.229], [8.233, 0.601, 0.294], [0.307, 4.433, 1.917], [6.469, 6.519, 9.568], [2.896, 0.519, 2.779], [8.365, 5.951, 5.646], [8.771, 8.989, 5.563], [4.154, 8.943, 6.896], [8.124, 8.705, 8.284], [6.468, 3.871, 6.224]], "Y": [[3.185, 3.019, 5.378], [3.229, 7.35, 9.714], [5.726, 0.818, 8.315], [7.949, 3.904, 8.94], [4.091, 3.802, 8.945]]}}, "run_times": ["a learned potential's quench at 7 K/ps in LAMMPS, 4 melts to a run, 4 runs (397 to 402 atoms): 4,144 to 4,411 s each on 4 vCPUs (AMD EPYC).", "a learned potential's quench of 6 small cells in LAMMPS (82 atoms): 266 s on 4 vCPUs (AMD EPYC).", "r²SCAN relaxation, 6 runs (77 to 82 atoms): 25 to 82 s each on 16 vCPUs (AMD EPYC, Intel Xeon).", "r²SCAN single point, 6 runs (77 to 82 atoms): 6 to 16 s each on 16 vCPUs (AMD EPYC, Intel Xeon).", "HSE06 single point, 6 runs (77 to 82 atoms): 13 to 32 s each on 16 vCPUs (AMD EPYC, Intel Xeon)."]}